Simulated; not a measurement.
{"formula": "FeB12H12", "space_group": "P-1", "property": "orbital make-up of the electronic states", "method": {"name": "r²SCAN+rVV10, with Löwdin's projections of the states", "program": "our DFT code", "known_error": "In our tests on 61 crystals, our DFT code and VASP agreed within 0.05 eV on a centre and 1 point on a share nine times in ten, but another choice of orbitals often changes a share by 10 to 60% of itself, and typically moves a centre by 0.1 eV, or by 0.3 for an early metal's d and 0.7 for a metal's p."}, "notes": ["Our DFT code projects the states on free atoms' orbitals, made orthogonal by Löwdin's method, and our own script averages over energy, so counts and shares are approximate.", "A shell's centre is the mean energy of the middle 80% of its filled states, over all its element's atoms, and its marks are the means around their 10% and 90% points. Its count includes its share of the bonds, so a formally empty shell has one too.", "Energies are from the valence-band top, and states are counted down to −12 eV, or −17 for B 2p. A shell may have gaps between its marks, so its centre is a mean and needn't be a level. Weight in a distant band can pull a mark far out, and the centre too.", "The shares of the highest filled and the lowest empty state are means over any states that are degenerate with them. Those within 0.3 eV can differ, since a flatter band nearby can outweigh that state.", "The rest of the states lies in shells that aren't named, such as most elements' outer s, or in no orbital, as between the atoms. Most metals' empty p shells aren't projected on, so their neighbours' counts and shares take in part of that weight.", "The remaining notes are on the crystal's structure and ground state.", "Without a U, the gap in r²SCAN+rVV10 of a compound with moments on an open d shell can be several times too narrow.", "r²SCAN+rVV10 can choose the wrong magnetic order, or give one to a crystal that really has none."], "structure": {"cell": {"a": 6.499, "b": 6.666, "c": 11.423, "alpha": 80.45, "beta": 79.11, "gamma": 69.33}, "sites": [["Fe", "2i", 0.1876, 0.2028, 0.2374], ["B", "2i", 0.0372, 0.5694, 0.2021], ["B", "2i", 0.0402, 0.9331, 0.2958], ["B", "2i", 0.0542, 0.1486, 0.8189], ["B", "2i", 0.0564, 0.2866, 0.6695], ["B", "2i", 0.1849, 0.4806, 0.329], ["B", "2i", 0.1875, 0.6993, 0.0877], ["B", "2i", 0.1879, 0.7056, 0.3877], ["B", "2i", 0.1907, 0.9243, 0.1462], ["B", "2i", 0.3352, 0.472, 0.1796], ["B", "2i", 0.3382, 0.8355, 0.2733], ["B", "2i", 0.4297, 0.5533, 0.2943], ["B", "2i", 0.4316, 0.6919, 0.145], ["H", "2i", 0.0606, 0.8921, 0.6663], ["H", "2i", 0.0617, 0.5404, 0.8218], ["H", "2i", 0.1862, 0.3113, 0.3902], ["H", "2i", 0.1884, 0.6939, 0.9843], ["H", "2i", 0.1886, 0.7094, 0.4911], ["H", "2i", 0.1908, 0.093, 0.0845], ["H", "2i", 0.2206, 0.0425, 0.858], ["H", "2i", 0.224, 0.2818, 0.6052], ["H", "2i", 0.4009, 0.3121, 0.9192], ["H", "2i", 0.4046, 0.5533, 0.666], ["H", "2i", 0.4358, 0.297, 0.1417], ["H", "2i", 0.4371, 0.9455, 0.2969]], "relaxed_in": "r²SCAN+rVV10", "starting_structure": "a guess, made by putting other elements into another crystal's structure, and relaxing or resizing it with learned potentials"}, "values": {"filled_shells": {"Fe 3d": {"electrons_per_atom": 6.4, "centre_eV": -2.99, "lower_mark_eV": -5.9, "upper_mark_eV": -0.4}, "B 2p": {"electrons_per_atom": 2.4, "centre_eV": -4.5, "lower_mark_eV": -10.2, "upper_mark_eV": -1.9}, "H 1s": {"electrons_per_atom": 0.9, "centre_eV": -4.5, "lower_mark_eV": -7.9, "upper_mark_eV": -2.0}}, "shares_within_0.3_eV_of_the_valence_band_top_percent": {"Fe 3d": 87, "B 2p": 10, "H 1s": 1, "the rest": 1}, "shares_within_0.3_eV_of_the_conduction_band_bottom_percent": {"Fe 3d": 80, "B 2p": 14, "H 1s": 3, "the rest": 3}, "shares_of_the_highest_filled_state_percent": {"Fe 3d": 87, "B 2p": 11, "H 1s": 1, "the rest": 1}, "shares_of_the_lowest_empty_state_percent": {"Fe 3d": 82, "B 2p": 11, "H 1s": 4, "the rest": 3}}, "ground_state": {"method": "r²SCAN+rVV10", "program": "our DFT code", "energy_above_hull_meV_per_atom": 0, "magnetic_order": "antiferromagnetic"}, "notes_on_the_results": {"notes": ["The remaining notes are on the crystal's structure and ground state.", "The crystal's relaxation began in space group C2/c with 50 atoms in the primitive cell, and didn't keep that symmetry."]}, "run_times": {"this_property": ["Our DFT code, r²SCAN+rVV10 single point with density of states (100 atoms, 36 k-points, 225-point k-mesh for the density of states, spin-polarised): 10 min on 16 vCPUs (AMD EPYC)."]}}